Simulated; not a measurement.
{"formula": "ScNiGaN", "space_group": "P4/nmm", "property": "Bader charges", "method": {"name": "r²SCAN, with Bader's analysis of the density", "program": "our DFT code", "known_error": "In our tests on over 100 crystals, our DFT code's and VASP's mean charges of an element differed by 0.01 e in the median, and by about 0.3 e at most, in perchlorates, where our DFT code's match a calculation with all the electrons."}, "notes": ["A Bader charge is not an oxidation state: in a salt it's usually smaller, and in an alloy it also counts how the atoms share the space.", "Our own script averages the atoms' charges, and gives any maximum of the density on a bond between two like atoms of a non-metal or metalloid to those atoms.", "Electrons between the atoms, as in an electride, count as an atom's unless the density has a maximum there."], "caution": "The crystal's structure or ground state is in some doubt; see the notes after the results.", "structure": {"origin_choice": 2, "cell": {"a": 3.341, "c": 9.269}, "sites": [["Sc", "2c", 0.25, 0.25, 0.3842], ["Ni", "2a", 0.75, 0.25, 0], ["Ga", "2c", 0.25, 0.25, 0.8226], ["N", "2c", 0.25, 0.25, 0.61]], "relaxed_in": "r²SCAN", "starting_structure": "a guess, made by putting other elements into a structure that a learned potential had relaxed, and scaling its cell"}, "values": {"mean_charges_e": {"Sc": 1.8, "Ni": -0.24, "Ga": 0.3, "N": -1.86}, "mean_basin_volumes_Å3": {"Sc": 10.0, "Ni": 12.4, "Ga": 15.2, "N": 14.2}}, "ground_state": {"method": "r²SCAN", "program": "our DFT code", "energy_above_hull_meV_per_atom": 364, "magnetic_order": "none"}, "notes_on_the_results": {"notes": ["The remaining notes are on the crystal's structure and ground state.", "The crystal's relaxation moved far from the starting structure."]}, "run_times": {"this_property": ["Our DFT code, r²SCAN single point with Bader charges (8 atoms, 864 k-points): 23 s on 4 vCPUs (AMD EPYC)."]}}